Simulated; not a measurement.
{"material": "Fm-3m MgS(100) on P6₃/mmc BN(0001)", "family": "junctions of semiconductors and insulators", "design": {"substrate": "BN", "film": "MgS", "fit": 1}, "method": "One abrupt interface between two stoichiometric slabs in vacuum, at 0 K, with the film strained to the substrate. Indices are on the axes of each space group's standard setting. Each crystal was relaxed beforehand in r²SCAN+rVV10 in VASP. The learned potential PET-MAD ranked its faces and endings, and with D3 chose the arrangement, and but for magnetic metals and some other magnets set the film's thinning and inner displacements and each slab's far face, which DFT holds as they are. r²SCAN+rVV10 in our DFT code (PAW, 480 eV, dipole correction) relaxed up to 6 Å on each side of the interface, and the same atoms of each slab alone, for up to three pairs of endings. The values are those of the pair with the highest work of separation less the cost of its two cuts, which is the potential's less what the bare slabs gain in DFT. Band edges are those of the unstrained bulk crystals in HSE06, plus any spin–orbit shift from r²SCAN in VASP, lined up by the atoms' potentials in each slab's middle, and followed to the interface along any field there.", "check_against_measurements": {"summary": "The valence offsets were compared with published measurements on 103 pairs, whatever face was measured, and the conduction offsets on 40, many of them derived from measured gaps. They were 0.91 and 0.93 eV off (root mean square). Half of the valence offsets were within 0.38 eV, but 19 missed by over 1 eV, and the worst by 3.9 eV. Sorted afterwards, those with a face that is said to be made neutral by a partly filled plane, or with a warning of a field, did no better than predicting no change, and those with a gap of over 6 eV were about 1.2 eV off. The work and the dipole are unchecked. About a fifth of the library was added after this comparison: most of its magnets, ordered alloys and semimetals, every crystal of over 24 atoms, and those with Pr, Nd or a noble gas.", "properties": {"valence offset": {"bar": "missed, with a mean error in a change of 0.92 eV, against a bar of 0.35 and 1.76 for predicting no change", "least_change_taken_as_resolved": "0.95 eV"}, "conduction offset": {"bar": "missed, with a mean error in a change of 0.70 eV, against a bar of 0.35 and 1.42 for predicting no change", "least_change_taken_as_resolved": "0.95 eV"}}}, "known_limit": "Our DFT code often warns that a k-mesh, which is shifted off Γ, lacks the crystal's symmetry. For 107 bulk crystals with that warning, the HSE06 gaps were within 0.1 eV of VASP's. Its effect on the slabs is untested.", "warnings": ["Nothing tests how far the two crystals would react in time, or whether this interface could be grown. Other faces, endings or oxygen contents can give very different values."], "substrate": {"formula": "BN", "space_group": "P6_3/mmc", "lattice_lengths_A": [2.502, 2.502, 6.471], "face": "(0001)", "cells_in_the_ending": 1, "outer_planes_before_relaxing": "BN, BN at 3.2 Å", "on_the_relaxed_bare_face": "each element's outermost atom lies at a depth of 0.0 Å for N and 0.0 Å for B", "hse06_gap_eV": 5.52, "r2scan_rvv10_gap_without_spin_orbit_coupling_eV": 4.72, "spin_orbit_coupling_included": false, "bare_ionisation_energy_eV": 6.64, "bare_electron_affinity_eV": 1.13}, "film": {"formula": "MgS", "space_group": "Fm-3m", "lattice_lengths_A": [5.18, 5.18, 5.18], "face": "(100)", "cells_in_the_ending": 1, "outer_planes_before_relaxing": "MgS, MgS at 2.6 Å", "on_the_relaxed_bare_face": "each element's outermost atom lies at a depth of 0.0 Å for S and 0.2 Å for Mg", "note": "The lattice lengths are the unstrained crystal's, and the bare levels the strained film's.", "hse06_gap_eV": 3.83, "r2scan_rvv10_gap_without_spin_orbit_coupling_eV": 3.46, "spin_orbit_coupling_included": false, "bare_ionisation_energy_eV": 5.99, "bare_electron_affinity_eV": 2.16}, "fit": "6 cells of MgS(100) on 15 of BN(0001), with [01-1] along [11-20], in 81.3 Å² and 264 atoms; the film is strained by +2.5% and −1.4% in the plane and −0.1% along its normal", "values": {"valence_offset_eV": 0.89, "conduction_offset_eV": -0.8, "work_of_separation_J_per_m2": 0.32, "shortest_distance_across_A": 3.49, "interface_dipole_eV": 0.24, "alignment": "straddling (type I), with the lower conduction edge in MgS and the higher valence edge in MgS"}, "standard_errors": {}, "definitions": {"valence_offset_eV": "The film's valence edge less the substrate's.", "conduction_offset_eV": "The film's conduction edge less the substrate's.", "work_of_separation_J_per_m2": "The energy to part the interface into two relaxed slabs, with the film still strained.", "shortest_distance_across_A": "The shortest distance between an atom of the substrate and one of the film.", "interface_dipole_eV": "How far joining raises the film's levels against the substrate's, from where a common vacuum level puts them."}, "search": ["the learned potential PET-MAD, with D3's dispersion, relaxed 32 placings, and has a work of separation of 0.29 J/m² for this one", "BN ends, before relaxing and in one cell of its face, in BN, BN at 3.2 Å", "MgS ends, before relaxing and in one cell of its face, in MgS, MgS at 2.6 Å"], "other_endings": [], "bonding": "shortest distance across 3.49 Å (S–B, the film's atom first); contacts within 1.17 times their covalent radii and 0.7 Å of both atoms' shortest: none", "structure": {"cell_A": [[-7.507, 0.0, 0.0], [3.753, -10.835, 0.0], [0.0, 0.0, 50.4]], "symbols": "B N B N B N B N B N B N B N B N B N B N B N B N B N B N B N B N B N B N B N B N B N B N B N B N B N B N B N B N B N B N B N B N B N B N B N B N B N B N B N B N B N B N B N B N B N B N B N B N B N B N B N B N B N B N B N B N B N B N B N B N B N B N B N B N B N B N B N B N B N B N B N B N B N B N B N B N B N B N B N B N B N B N B N B N B N B N B N B N B N B N Mg S Mg S Mg S Mg S Mg S Mg S Mg S Mg S Mg S Mg S Mg S Mg S Mg S Mg S Mg S Mg S Mg S Mg S Mg S Mg S Mg S Mg S Mg S Mg S Mg S Mg S Mg S Mg S Mg S Mg S Mg S Mg S Mg S Mg S Mg S Mg S Mg S Mg S Mg S Mg S Mg S Mg S", "substrate_atoms": 180, "positions_from_the_learned_potential_A": [[-2.49, -7.22, 7.32], [-1.23, -7.95, 7.32], [-1.26, -7.96, 10.64], [-2.51, -7.23, 10.64], [-2.5, -7.22, 14.01], [-1.25, -7.95, 14.01], [-1.25, -7.95, 17.25], [-2.5, -7.22, 17.25], [-2.5, -7.22, 20.61], [-1.25, -7.95, 20.61], [-1.26, -7.96, 23.94], [-2.51, -7.23, 23.94], [-3.74, -5.06, 7.32], [-2.49, -5.78, 7.32], [-2.51, -5.79, 10.64], [-3.76, -5.07, 10.64], [-3.75, -5.06, 14.01], [-2.5, -5.78, 14.01], [-2.5, -5.78, 17.25], [-3.75, -5.06, 17.25], [-3.75, -5.06, 20.61], [-2.5, -5.78, 20.6], [-2.51, -5.79, 23.9], [-3.76, -5.07, 23.89], [-4.99, -2.89, 7.32], [-3.74, -3.61, 7.32], [-3.76, -3.62, 10.64], [-5.01, -2.9, 10.64], [-5.0, -2.89, 14.01], [-3.75, -3.61, 14.01], [-3.75, -3.61, 17.25], [-5.0, -2.89, 17.25], [-5.0, -2.89, 20.61], [-3.75, -3.61, 20.61], [-3.76, -3.63, 23.94], [-5.01, -2.9, 23.94], [-6.24, -0.72, 7.32], [-4.99, -1.44, 7.32], [-5.01, -1.45, 10.64], [-6.27, -0.73, 10.64], [-6.26, -0.72, 14.01], [-5.0, -1.44, 14.01], [-5.0, -1.44, 17.25], [-6.26, -0.72, 17.25], [-6.25, -0.72, 20.61], [-5.0, -1.45, 20.61], [-5.01, -1.45, 23.92], [-6.26, -0.73, 23.92], [0.02, -7.22, 7.32], [1.27, -7.95, 7.32], [1.24, -7.96, 10.64], [-0.01, -7.23, 10.64], [-0.0, -7.22, 14.01], [1.25, -7.95, 14.01], [1.25, -7.95, 17.25], [-0.0, -7.22, 17.25], [0.0, -7.22, 20.61], [1.25, -7.95, 20.61], [1.24, -7.96, 23.94], [-0.01, -7.23, 23.92], [-1.23, -5.06, 7.32], [0.02, -5.78, 7.32], [-0.01, -5.79, 10.64], [-1.26, -5.07, 10.64], [-1.25, -5.06, 14.01], [-0.0, -5.78, 14.01], [-0.0, -5.78, 17.25], [-1.25, -5.06, 17.25], [-1.25, -5.06, 20.61], [0.0, -5.78, 20.61], [-0.01, -5.79, 23.91], [-1.26, -5.07, 23.9], [-2.49, -2.89, 7.32], [-1.23, -3.61, 7.32], [-1.26, -3.62, 10.64], [-2.51, -2.9, 10.64], [-2.5, -2.89, 14.01], [-1.25, -3.61, 14.01], [-1.25, -3.61, 17.25], [-2.5, -2.89, 17.25], [-2.5, -2.89, 20.61], [-1.25, -3.61, 20.61], [-1.25, -3.62, 23.94], [-2.51, -2.9, 23.97], [-3.74, -0.72, 7.32], [-2.49, -1.44, 7.32], [-2.51, -1.45, 10.64], [-3.76, -0.73, 10.64], [-3.75, -0.72, 14.01], [-2.5, -1.44, 14.01], [-2.5, -1.44, 17.25], [-3.75, -0.72, 17.25], [-3.75, -0.72, 20.61], [-2.5, -1.45, 20.61], [-2.51, -1.45, 23.93], [-3.76, -0.73, 23.9], [-1.23, -9.39, 7.32], [0.02, -10.11, 7.32], [-0.01, -10.12, 10.64], [-1.26, -9.4, 10.64], [-1.25, -9.39, 14.01], [-0.0, -10.11, 14.01], [-0.0, -10.11, 17.25], [-1.25, -9.39, 17.25], [-1.25, -9.39, 20.61], [0.0, -10.11, 20.61], [-0.01, -10.13, 23.94], [-1.26, -9.4, 23.94], [-4.99, -7.22, 7.32], [-3.74, -7.95, 7.32], [-3.76, -7.96, 10.64], [2.49, -7.23, 10.64], [2.5, -7.22, 14.01], [-3.75, -7.95, 14.01], [-3.75, -7.95, 17.25], [2.5, -7.22, 17.25], [-5.0, -7.22, 20.61], [-3.75, -7.95, 20.61], [-3.76, -7.96, 23.95], [2.49, -7.23, 23.93], [1.27, -5.06, 7.32], [-4.99, -5.78, 7.32], [-5.01, -5.79, 10.64], [1.24, -5.07, 10.64], [1.25, -5.06, 14.01], [-5.0, -5.78, 14.01], [-5.0, -5.78, 17.25], [1.25, -5.06, 17.25], [1.25, -5.06, 20.61], [-5.0, -5.78, 20.61], [-5.01, -5.79, 23.91], [1.25, -5.07, 23.92], [0.02, -2.89, 7.32], [-6.24, -3.61, 7.32], [1.24, -3.62, 10.64], [-0.01, -2.9, 10.64], [-0.0, -2.89, 14.01], [-6.26, -3.61, 14.01], [-6.26, -3.61, 17.25], [-0.0, -2.89, 17.25], [0.0, -2.89, 20.61], [-6.25, -3.61, 20.61], [1.24, -3.62, 23.93], [-0.01, -2.9, 23.93], [-1.23, -0.72, 7.32], [0.02, -1.44, 7.32], [-0.01, -1.45, 10.64], [-1.26, -0.73, 10.64], [-1.25, -0.72, 14.01], [-0.0, -1.44, 14.01], [-0.0, -1.44, 17.25], [-1.25, -0.72, 17.25], [-1.25, -0.72, 20.61], [0.0, -1.45, 20.61], [-0.01, -1.46, 23.93], [-1.26, -0.73, 23.91], [1.27, -9.39, 7.32], [2.52, -10.11, 7.32], [2.49, -10.12, 10.64], [1.24, -9.4, 10.64], [1.25, -9.39, 14.01], [2.5, -10.11, 14.01], [2.5, -10.11, 17.25], [1.25, -9.39, 17.25], [1.26, -9.39, 20.61], [2.51, -10.11, 20.61], [2.5, -10.13, 23.94], [1.25, -9.4, 23.97], [-3.74, -9.39, 7.32], [-2.49, -10.11, 7.32], [-2.51, -10.12, 10.64], [-3.76, -9.4, 10.64], [-3.75, -9.39, 14.01], [-2.5, -10.11, 14.01], [-2.5, -10.11, 17.25], [-3.75, -9.39, 17.25], [-3.75, -9.39, 20.61], [-2.5, -10.11, 20.61], [-2.51, -10.12, 23.92], [-3.76, -9.4, 23.93], [-2.24, -9.81, 42.9], [-0.36, -8.01, 43.08], [-0.36, -8.01, 40.48], [-2.23, -6.2, 40.4], [1.52, -6.2, 37.84], [-0.36, -8.01, 37.84], [-0.36, -8.01, 35.26], [1.52, -9.81, 35.26], [1.52, -6.2, 32.67], [-0.36, -8.01, 32.67], [-0.36, -8.01, 30.04], [1.52, -6.2, 30.11], [1.51, -6.2, 27.64], [-0.36, -8.01, 27.42], [1.52, -9.81, 42.9], [-4.11, -8.01, 43.08], [-4.11, -8.01, 40.48], [1.52, -6.2, 40.4], [-2.23, -6.2, 37.84], [-4.11, -8.01, 37.84], [-4.11, -8.01, 35.26], [-2.23, -9.81, 35.26], [-2.23, -6.2, 32.67], [-4.11, -8.01, 32.67], [-4.11, -8.01, 30.04], [-2.23, -6.2, 30.11], [-2.24, -6.21, 27.62], [-4.12, -8.01, 27.42], [-5.99, -2.59, 42.9], [-4.11, -0.79, 43.08], [-4.11, -0.78, 40.48], [-2.23, -9.82, 40.4], [1.52, -9.81, 37.84], [-4.11, -0.78, 37.84], [-4.11, -0.78, 35.26], [-2.23, -2.59, 35.26], [1.52, -9.81, 32.67], [-4.11, -0.78, 32.67], [-4.11, -0.78, 30.04], [1.52, -9.82, 30.11], [1.52, -9.81, 27.63], [-4.11, -0.79, 27.41], [-2.24, -2.59, 42.9], [-0.36, -0.79, 43.08], [-0.36, -0.78, 40.48], [1.52, -9.82, 40.4], [-2.23, -9.81, 37.84], [-0.36, -0.78, 37.84], [-0.36, -0.78, 35.26], [-5.99, -2.59, 35.26], [-2.23, -9.81, 32.67], [-0.36, -0.78, 32.67], [-0.36, -0.78, 30.04], [-2.23, -9.82, 30.11], [-2.24, -9.81, 27.62], [-0.36, -0.78, 27.42], [1.52, -6.2, 42.9], [-4.11, -4.4, 43.08], [-4.11, -4.4, 40.48], [-5.99, -2.59, 40.4], [-2.23, -2.59, 37.84], [-4.11, -4.4, 37.84], [-4.11, -4.4, 35.26], [-2.23, -6.2, 35.26], [-2.23, -2.59, 32.67], [-4.11, -4.4, 32.67], [-4.11, -4.4, 30.04], [-2.23, -2.59, 30.11], [-2.24, -2.59, 27.63], [-4.11, -4.4, 27.42], [-2.24, -6.2, 42.9], [-0.36, -4.4, 43.08], [-0.36, -4.4, 40.48], [-2.23, -2.59, 40.4], [-5.99, -2.59, 37.84], [-0.36, -4.4, 37.84], [-0.36, -4.4, 35.26], [1.52, -6.2, 35.26], [-5.99, -2.59, 32.67], [-0.36, -4.4, 32.67], [-0.36, -4.4, 30.04], [-5.99, -2.59, 30.11], [-5.99, -2.59, 27.63], [-0.36, -4.4, 27.41]], "relaxed_positions_A": [[-2.49, -7.22, 7.32], [-1.23, -7.95, 7.32], [-1.26, -7.96, 10.64], [-2.51, -7.23, 10.64], [-2.5, -7.22, 14.01], [-1.25, -7.95, 14.01], [-1.25, -7.95, 17.25], [-2.5, -7.22, 17.25], [-2.5, -7.23, 20.59], [-1.25, -7.95, 20.59], [-1.26, -7.96, 23.93], [-2.51, -7.23, 23.94], [-3.74, -5.06, 7.32], [-2.49, -5.78, 7.32], [-2.51, -5.79, 10.64], [-3.76, -5.07, 10.64], [-3.75, -5.06, 14.01], [-2.5, -5.78, 14.01], [-2.5, -5.78, 17.25], [-3.75, -5.06, 17.25], [-3.75, -5.06, 20.59], [-2.5, -5.78, 20.59], [-2.51, -5.79, 23.9], [-3.76, -5.07, 23.89], [-4.99, -2.89, 7.32], [-3.74, -3.61, 7.32], [-3.76, -3.62, 10.64], [-5.01, -2.9, 10.64], [-5.0, -2.89, 14.01], [-3.75, -3.61, 14.01], [-3.75, -3.61, 17.25], [-5.0, -2.89, 17.25], [-5.0, -2.89, 20.59], [-3.75, -3.61, 20.59], [-3.76, -3.62, 23.94], [-5.01, -2.9, 23.94], [-6.24, -0.72, 7.32], [-4.99, -1.44, 7.32], [-5.01, -1.45, 10.64], [-6.27, -0.73, 10.64], [-6.26, -0.72, 14.01], [-5.0, -1.44, 14.01], [-5.0, -1.44, 17.25], [-6.26, -0.72, 17.25], [-6.25, -0.72, 20.59], [-5.0, -1.45, 20.59], [-5.01, -1.45, 23.91], [-6.26, -0.73, 23.91], [0.02, -7.22, 7.32], [1.27, -7.95, 7.32], [1.24, -7.96, 10.64], [-0.01, -7.23, 10.64], [0.0, -7.22, 14.01], [1.25, -7.95, 14.01], [1.25, -7.95, 17.25], [0.0, -7.22, 17.25], [0.0, -7.22, 20.59], [1.26, -7.95, 20.59], [1.24, -7.95, 23.93], [-0.01, -7.23, 23.9], [-1.23, -5.06, 7.32], [0.02, -5.78, 7.32], [-0.01, -5.79, 10.64], [-1.26, -5.07, 10.64], [-1.25, -5.06, 14.01], [0.0, -5.78, 14.01], [0.0, -5.78, 17.25], [-1.25, -5.06, 17.25], [-1.25, -5.06, 20.59], [0.0, -5.78, 20.59], [-0.01, -5.79, 23.91], [-1.26, -5.07, 23.9], [-2.49, -2.89, 7.32], [-1.23, -3.61, 7.32], [-1.26, -3.62, 10.64], [-2.51, -2.9, 10.64], [-2.5, -2.89, 14.01], [-1.25, -3.61, 14.01], [-1.25, -3.61, 17.25], [-2.5, -2.89, 17.25], [-2.5, -2.89, 20.59], [-1.25, -3.61, 20.59], [-1.25, -3.62, 23.93], [-2.51, -2.9, 23.97], [-3.74, -0.72, 7.32], [-2.49, -1.44, 7.32], [-2.51, -1.45, 10.64], [-3.76, -0.73, 10.64], [-3.75, -0.72, 14.01], [-2.5, -1.44, 14.01], [-2.5, -1.44, 17.25], [-3.75, -0.72, 17.25], [-3.75, -0.72, 20.59], [-2.5, -1.45, 20.59], [-2.51, -1.45, 23.91], [-3.76, -0.73, 23.88], [-1.23, -9.39, 7.32], [0.02, -10.11, 7.32], [-0.01, -10.12, 10.64], [-1.26, -9.4, 10.64], [-1.25, -9.39, 14.01], [0.0, -10.11, 14.01], [0.0, -10.11, 17.25], [-1.25, -9.39, 17.25], [-1.25, -9.39, 20.59], [0.0, -10.11, 20.59], [-0.01, -10.13, 23.93], [-1.26, -9.4, 23.94], [-4.99, -7.22, 7.32], [-3.74, -7.95, 7.32], [-3.76, -7.96, 10.64], [2.49, -7.23, 10.64], [2.5, -7.22, 14.01], [-3.75, -7.95, 14.01], [-3.75, -7.95, 17.25], [2.5, -7.22, 17.25], [-5.0, -7.22, 20.59], [-3.75, -7.95, 20.59], [-3.76, -7.96, 23.94], [2.49, -7.23, 23.92], [1.27, -5.06, 7.32], [-4.99, -5.78, 7.32], [-5.01, -5.79, 10.64], [1.24, -5.07, 10.64], [1.25, -5.06, 14.01], [-5.0, -5.78, 14.01], [-5.0, -5.78, 17.25], [1.25, -5.06, 17.25], [1.26, -5.06, 20.59], [-5.0, -5.78, 20.59], [-5.01, -5.79, 23.9], [1.24, -5.07, 23.92], [0.02, -2.89, 7.32], [-6.24, -3.61, 7.32], [1.24, -3.62, 10.64], [-0.01, -2.9, 10.64], [0.0, -2.89, 14.01], [-6.26, -3.61, 14.01], [-6.26, -3.61, 17.25], [0.0, -2.89, 17.25], [0.0, -2.89, 20.59], [-6.25, -3.61, 20.59], [1.24, -3.62, 23.93], [-0.01, -2.9, 23.92], [-1.23, -0.72, 7.32], [0.02, -1.44, 7.32], [-0.01, -1.45, 10.64], [-1.26, -0.73, 10.64], [-1.25, -0.72, 14.01], [0.0, -1.44, 14.01], [0.0, -1.44, 17.25], [-1.25, -0.72, 17.25], [-1.25, -0.72, 20.59], [0.0, -1.45, 20.59], [-0.01, -1.45, 23.92], [-1.26, -0.73, 23.9], [1.27, -9.39, 7.32], [2.52, -10.11, 7.32], [2.49, -10.12, 10.64], [1.24, -9.4, 10.64], [1.25, -9.39, 14.01], [2.5, -10.11, 14.01], [2.5, -10.11, 17.25], [1.25, -9.39, 17.25], [1.25, -9.39, 20.59], [2.51, -10.11, 20.59], [2.5, -10.13, 23.92], [1.24, -9.4, 23.96], [-3.74, -9.39, 7.32], [-2.49, -10.11, 7.32], [-2.51, -10.12, 10.64], [-3.76, -9.4, 10.64], [-3.75, -9.39, 14.01], [-2.5, -10.11, 14.01], [-2.5, -10.11, 17.25], [-3.75, -9.39, 17.25], [-3.75, -9.39, 20.59], [-2.5, -10.11, 20.59], [-2.51, -10.12, 23.91], [-3.76, -9.4, 23.92], [-2.24, -9.82, 42.88], [-0.36, -8.01, 43.06], [-0.36, -8.01, 40.46], [-2.24, -6.21, 40.38], [1.52, -6.2, 37.83], [-0.36, -8.01, 37.83], [-0.36, -8.01, 35.24], [1.52, -9.81, 35.24], [1.52, -6.2, 32.65], [-0.36, -8.01, 32.65], [-0.36, -8.01, 30.02], [1.52, -6.2, 30.08], [1.52, -6.2, 27.58], [-0.36, -8.01, 27.41], [1.52, -9.82, 42.88], [-4.11, -8.01, 43.06], [-4.11, -8.01, 40.46], [1.52, -6.21, 40.38], [-2.23, -6.2, 37.83], [-4.11, -8.01, 37.83], [-4.11, -8.01, 35.24], [-2.23, -9.81, 35.24], [-2.23, -6.2, 32.65], [-4.11, -8.01, 32.65], [-4.11, -8.01, 30.02], [-2.24, -6.2, 30.08], [-2.24, -6.21, 27.58], [-4.11, -8.01, 27.41], [-5.99, -2.59, 42.88], [-4.11, -0.79, 43.06], [-4.11, -0.79, 40.46], [-2.24, -9.82, 40.38], [1.52, -9.81, 37.83], [-4.11, -0.79, 37.83], [-4.11, -0.79, 35.24], [-2.23, -2.59, 35.24], [1.52, -9.81, 32.65], [-4.11, -0.79, 32.65], [-4.11, -0.79, 30.02], [1.52, -9.82, 30.08], [1.52, -9.81, 27.57], [-4.11, -0.78, 27.4], [-2.24, -2.59, 42.88], [-0.36, -0.79, 43.06], [-0.36, -0.79, 40.46], [1.52, -9.82, 40.38], [-2.23, -9.81, 37.83], [-0.36, -0.79, 37.83], [-0.36, -0.79, 35.24], [-5.99, -2.59, 35.24], [-2.23, -9.81, 32.65], [-0.36, -0.79, 32.65], [-0.36, -0.79, 30.02], [-2.23, -9.82, 30.08], [-2.23, -9.81, 27.58], [-0.36, -0.78, 27.4], [1.52, -6.2, 42.88], [-4.11, -4.4, 43.06], [-4.11, -4.4, 40.46], [-5.99, -2.59, 40.38], [-2.23, -2.59, 37.83], [-4.11, -4.4, 37.83], [-4.11, -4.4, 35.24], [-2.23, -6.2, 35.24], [-2.23, -2.59, 32.65], [-4.11, -4.4, 32.65], [-4.11, -4.4, 30.02], [-2.24, -2.59, 30.08], [-2.24, -2.59, 27.57], [-4.11, -4.4, 27.41], [-2.24, -6.2, 42.88], [-0.36, -4.4, 43.06], [-0.36, -4.4, 40.46], [-2.24, -2.59, 40.38], [-5.99, -2.59, 37.83], [-0.36, -4.4, 37.83], [-0.36, -4.4, 35.24], [1.52, -6.2, 35.24], [-5.99, -2.59, 32.65], [-0.36, -4.4, 32.65], [-0.36, -4.4, 30.02], [-5.99, -2.59, 30.08], [-5.99, -2.59, 27.58], [-0.36, -4.4, 27.4]], "largest_force_eV_per_A": 0.027}, "run_times": ["structure search with the learned potential PET-MAD and D3 (264 atoms): 931 s on 16 vCPUs (AMD EPYC).", "r²SCAN+rVV10 potentials and edges of a bulk crystal in our DFT code, 2 runs (2 to 4 atoms): 3 s each on 16 vCPUs (AMD EPYC).", "HSE06 band edges of a bulk crystal in our DFT code, 2 runs (2 to 4 atoms): 4 s each on 16 vCPUs (AMD EPYC).", "r²SCAN+rVV10 relaxation of a slab in our DFT code, 3 runs (84 to 264 atoms): 47 to 231 s each on 16 vCPUs (AMD EPYC).", "r²SCAN+rVV10 single point of a slab in our DFT code, 3 runs (84 to 264 atoms): 28 to 258 s each on 16 vCPUs (AMD EPYC)."]}